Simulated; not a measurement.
{"formula": "Zr2Nb3Ru", "space_group": "P6_3/mmc", "property": "Bader charges", "method": {"name": "r²SCAN, with Bader's analysis of the density", "program": "our DFT code", "known_error": "In our tests on over 100 crystals, our DFT code's and VASP's mean charges of an element differed by 0.01 e in the median, and by about 0.3 e at most, in perchlorates, where our DFT code's match a calculation with all the electrons."}, "notes": ["A Bader charge is not an oxidation state: in a salt it's usually smaller, and in an alloy it also counts how the atoms share the space.", "Our own script averages the atoms' charges, and gives any maximum of the density on a bond between two like atoms of a non-metal or metalloid to those atoms.", "Electrons between the atoms, as in an electride, count as an atom's unless the density has a maximum there."], "structure": {"cell": {"a": 5.595, "c": 8.535}, "sites": [["Zr", "4f", "1/3", "2/3", 0.0598], ["Nb", "6h", 0.8325, 0.665, 0.25], ["Ru", "2a", 0, 0, 0]], "relaxed_in": "r²SCAN", "starting_structure": "a guess, made by putting other elements into another crystal's structure, and relaxing or resizing it with learned potentials"}, "values": {"mean_charges_e": {"Zr": 1.24, "Nb": -0.17, "Ru": -1.96}, "mean_basin_volumes_Å3": {"Zr": 16.3, "Nb": 19.7, "Ru": 24.1}}, "ground_state": {"method": "r²SCAN", "program": "our DFT code", "energy_above_hull_meV_per_atom": 26, "magnetic_order": "none"}, "run_times": {"this_property": ["Our DFT code, r²SCAN single point with Bader charges (12 atoms, 486 k-points): 35 s on 4 vCPUs (AMD EPYC)."]}}